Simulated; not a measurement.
{"formula": "Ba4ZrSe6", "space_group": "R-3c", "property": "band gap", "method": {"name": "HSE06, without phonons or spin–orbit coupling, but for the values that name the coupling", "program": "dft", "known_error": "In our tests on 150 semiconductors to which it gave 1 to 4 eV, HSE06 missed the measured gap by 0.3 eV on average, and was up to about 1 eV too narrow in ionic ones."}, "notes": ["HSE06's band edges were sought on its k-mesh, at points where the ground state's bands lie at or near their edges, and where its own levels pointed to a narrower gap. So a place that symmetry doesn't fix is usually taken from those bands, and is only rough.", "The change that spin–orbit coupling makes to the gap is from HSE06 made self-consistent with it.", "In our tests on 16 gaps under 4 eV, HSE06 with the coupling was 0.2 eV narrower than measured on average, and it can be 1 eV narrower in an ionic crystal.", "Coordinates of k are in the reciprocal axes of the conventional cell."], "values": {"band_gap_eV": 2.3, "gap_type": "indirect", "valence_top_at": "Γ", "conduction_bottom_at": "zone-boundary point k = (0, 0.5, 1)", "least_direct_gap_eV": 2.36, "least_direct_gap_at": "near k = (0.22, 0.22, 0)", "band_gap_with_spin_orbit_eV": 2.14, "least_direct_gap_with_spin_orbit_eV": 2.23}, "structure": {"cell": {"a": 12.453, "c": 15.517}, "sites": [["Ba", "6a", 0, 0, 0.25], ["Ba", "18e", 0.3748, 0, 0.25], ["Zr", "6b", 0, 0, 0], ["Se", "36f", 0.0282, 0.1907, 0.3985]], "relaxed_in": "r²SCAN+rVV10", "starting_structure": "a guess, made by putting other elements into another crystal's structure, and relaxing or resizing it with learned potentials"}, "ground_state": {"method": "r²SCAN+rVV10", "program": "dft", "energy_above_hull_meV_per_atom": 0, "band_gap_eV": 1.81, "magnetic_order": "none"}, "run_times": {"this_property": ["HSE06 single point with band energies (22 atoms, 3×3×3 k-mesh, bands at 4 k-points): 82 s on 32 vCPUs (Intel Xeon).", "HSE06 single point with band energies (22 atoms, 2×2×2 k-mesh, bands at 1 k-point): 27 s on 16 vCPUs (AMD EPYC).", "r²SCAN+SOC single point with band energies (22 atoms, 3×3×3 k-mesh, with a search for the band edges over many further k-points): 28 s on 16 vCPUs (Intel Xeon).", "HSE06+SOC single point with band energies (22 atoms, 2×2×2 k-mesh, bands at 1 k-point): 90 s on 32 vCPUs (AMD EPYC).", "r²SCAN single point, 2 runs (22 atoms): 16 s (3×3×3 k-mesh) and 25 s (54 k-points) on 4 vCPUs (AMD EPYC).", "r²SCAN single point with band energies, 2 runs (22 atoms, 3×3×3 k-mesh): 13 s (bands at 20 k-points) and 18 s (bands at 28 k-points) on 16 vCPUs (AMD EPYC).", "Together these used 2.0 vCPU-hours."]}}